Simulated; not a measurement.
{"material": "Pm-3m TiRu(110) on P2/c GdTaO₄(010)", "family": "metals on semiconductors and insulators", "design": {"substrate": "GdTaO4", "film": "TiRu", "fit": 1}, "method": "One abrupt interface between two stoichiometric slabs in vacuum, at 0 K, with the film strained to the substrate. Indices are on the axes of each space group's standard setting. Each crystal was relaxed beforehand in r²SCAN+rVV10 in VASP. The learned potential PET-MAD ranked its faces and endings, and with D3 chose the arrangement, and but for magnetic metals and some other magnets set the film's thinning and inner displacements and each slab's far face, which DFT holds as they are. r²SCAN+rVV10 in our DFT code (PAW, 480 eV, dipole correction) relaxed up to 6 Å on each side of the interface, and the same atoms of each slab alone, for up to three pairs of endings. The values are those of the pair with the highest work of separation less the cost of its two cuts, which is the potential's less what the bare slabs gain in DFT. Band edges are those of the unstrained bulk crystals in HSE06, plus any spin–orbit shift from r²SCAN in VASP, lined up by the atoms' potentials in each slab's middle, and followed to the interface along any field there.", "check_against_measurements": {"summary": "The barriers were compared with published measurements on 249 pairs, whatever face was measured and with a pair's two barriers related by its measured gap, and were 0.45 eV off for electrons and 0.53 for holes (root mean square), with the largest misses on wide gaps. Their differences between two substrates under one metal beat predicting none, though for electrons only narrowly without the gaps of over 5 eV, but those between two metals on one substrate didn't: they were 0.44 eV off against 0.38, though 70% of those measured at 0.2 eV or more had the right sign. The works were compared with those of 62 pairs, mostly from liquid drops on ceramics or glass and then raised by 28% (the median by which the solid metals' calculated surface energies exceed their liquids' measured surface tensions), and were 0.76 J/m² too high on average, most of all on nitrides, SiC and diamond, and their differences were worse than predicting none (1.04 against 0.54 J/m²). The dipole is unchecked. Where two metals' barriers were calculated to differ by 0.65 eV or more, the measured difference was typically a third of that, so a ranking of metals is the calculation's, and may not hold in real contacts. The 25 electron barriers that were calculated at 0.6 eV or less, with 1.5 eV or more for holes, were 0.5 eV too low on average. About a fifth of the library was added after this comparison: most of its magnets, ordered alloys and semimetals, every crystal of over 24 atoms, and those with Pr, Nd or a noble gas. Eleven electron barriers with those metals, seven of them Cr's, were then 0.77 eV off, or 0.43 without Cr on BN, which was 2.2 eV too low. Three more were stopped unfinished.", "properties": {"electron barrier": {"bar": "missed, with an error in a change of substrate of 0.63 eV, against a bar of 0.40 and 1.31 for predicting no change", "least_change_taken_as_resolved": "0.65 eV"}, "hole barrier": {"bar": "missed, with an error in a change of substrate of 0.80 eV, against a bar of 0.40 and 1.71 for predicting no change", "least_change_taken_as_resolved": "0.8 eV"}}, "failed": {"a barrier's change between two metals on one substrate": "an error of 0.44 eV, against a bar of 0.40 and 0.38 for predicting no change", "work of separation": "an error in a change of 1.04 J/m², against a bar of 0.45 and 0.54 for predicting no change"}}, "known_limit": "Against measurements of liquid metals on crystals with a gap, this method's works of separation did worse than predicting no change. They are those of ideal, clean faces, and can be many times the measured ones, above all on diamond, SiC and nitrides. Where our DFT code holds a lanthanide's 4f shell in the core, it uses pslibrary's PAW files with an added f projector. That projector was set by agreement with VASP, so a repeat in VASP isn't wholly independent.", "warnings": ["The 4f electrons of Gd are held in the core, as for a trivalent atom, by pslibrary's PAW files with an added f projector that was set by agreement with VASP.", "Nothing tests how far the two crystals would react in time, or whether this interface could be grown. Other faces, endings or oxygen contents can give very different values."], "substrate": {"formula": "GdTaO4", "space_group": "P2/c", "lattice_lengths_A": [5.141, 5.462, 5.326], "face": "(010)", "cells_in_the_ending": 1, "outer_planes_before_relaxing": "O₂, Gd at 0.8 Å, Ta at 1.2 Å, O₂ at 1.9 Å", "on_the_relaxed_bare_face": "each element's outermost atom lies at a depth of 0.0 Å for O, 0.9 Å for Gd and 1.1 Å for Ta", "hse06_gap_eV": 5.6, "r2scan_rvv10_gap_without_spin_orbit_coupling_eV": 4.54, "spin_orbit_coupling_included": true, "bare_ionisation_energy_eV": 8.5, "bare_electron_affinity_eV": 2.9}, "film": {"formula": "TiRu", "space_group": "Pm-3m", "lattice_lengths_A": [3.064, 3.064, 3.064], "face": "(110)", "cells_in_the_ending": 1, "outer_planes_before_relaxing": "TiRu, TiRu at 2.2 Å", "on_the_relaxed_bare_face": "each element's outermost atom lies at a depth of 0.0 Å for Ti and 0.1 Å for Ru", "note": "The lattice lengths are the unstrained crystal's, and the bare levels the strained film's.", "bare_work_function_eV": 4.55}, "fit": "4 cells of TiRu(110) on 2 of GdTaO₄(010), with [1-1-1] along [001], in 54.4 Å² and 144 atoms; the film is strained by +4.3% and −1.8% in the plane and −1.3% along its normal", "values": {"electron_barrier_eV": 0.92, "hole_barrier_eV": 4.68, "work_of_separation_J_per_m2": 1.82, "shortest_distance_across_A": 2.07, "interface_dipole_eV": 0.73}, "standard_errors": {}, "definitions": {"electron_barrier_eV": "The substrate's conduction edge less the Fermi level.", "hole_barrier_eV": "The Fermi level less the substrate's valence edge.", "work_of_separation_J_per_m2": "The energy to part the interface into two relaxed slabs, with the film still strained.", "shortest_distance_across_A": "The shortest distance between an atom of the substrate and one of the film.", "interface_dipole_eV": "How far joining raises the film's levels against the substrate's, from where a common vacuum level puts them."}, "search": ["the learned potential PET-MAD, with D3's dispersion, relaxed 32 placings, and has a work of separation of 2.02 J/m² for this one", "GdTaO₄ ends, before relaxing and in one cell of its face, in O₂, Gd at 0.8 Å, Ta at 1.2 Å, O₂ at 1.9 Å", "TiRu ends, before relaxing and in one cell of its face, in TiRu, TiRu at 2.2 Å", "the potential has no spin, and was given Y in place of Gd"], "other_endings": [], "bonding": "shortest distance across 2.07 Å (Ti–O, the film's atom first); contacts within 1.17 times their covalent radii and 0.7 Å of both atoms' shortest: Ti–O 11.0 per nm² at 2.07–2.53 Å, Ru–O 7.4 per nm² at 2.18–2.20 Å", "structure": {"cell_A": [[0.619, 5.29, 0.0], [-10.282, 0.0, 0.0], [0.0, 0.0, 46.08]], "symbols": "O O Gd Ta O O O O Ta Gd O O O O Gd Ta O O O O Ta Gd O O O O Gd Ta O O O O Ta Gd O O O O Gd Ta O O O O Ta Gd O O O O Gd Ta O O O O Ta Gd O O O O Gd Ta O O O O Ta Gd O O O O Gd Ta O O O O Ta Gd O O O O Gd Ta O O O O Ta Gd O O Ti Ru Ti Ru Ti Ru Ti Ru Ti Ru Ti Ru Ti Ru Ti Ru Ti Ru Ti Ru Ti Ru Ti Ru Ti Ru Ti Ru Ti Ru Ti Ru Ti Ru Ti Ru Ti Ru Ti Ru Ti Ru Ti Ru Ti Ru Ti Ru", "substrate_atoms": 96, "positions_from_the_learned_potential_A": [[-3.09, 5.06, 6.51], [-1.12, 2.88, 6.51], [-4.99, 1.32, 7.47], [-2.11, 3.97, 7.61], [-3.48, 2.73, 8.35], [-0.73, 5.21, 8.36], [-1.09, 2.58, 9.16], [-3.75, 0.06, 9.16], [-2.42, 1.32, 9.85], [-4.68, 3.97, 10.2], [-1.23, 0.51, 11.03], [-3.6, 2.14, 11.03], [-3.29, 4.75, 11.92], [-0.92, 3.18, 11.92], [-4.99, 1.32, 12.75], [-2.11, 3.97, 13.14], [-3.44, 2.69, 13.86], [-0.77, 5.24, 13.86], [-1.08, 2.6, 14.53], [-3.75, 0.04, 14.53], [-2.42, 1.32, 15.25], [-4.68, 3.97, 15.65], [-1.23, 0.54, 16.47], [-3.6, 2.1, 16.47], [-3.29, 4.75, 17.39], [-0.92, 3.18, 17.39], [-4.99, 1.32, 18.21], [-2.11, 3.97, 18.6], [-3.44, 2.69, 19.32], [-0.77, 5.24, 19.32], [-1.08, 2.6, 20.0], [-3.75, 0.04, 20.0], [-2.42, 1.32, 20.71], [-4.68, 3.97, 21.11], [-1.23, 0.54, 21.93], [-3.6, 2.1, 21.93], [-3.3, 4.72, 22.9], [-0.91, 3.22, 22.9], [-4.89, 1.33, 23.61], [-2.11, 3.97, 24.13], [-3.4, 2.68, 24.9], [-0.81, 5.25, 24.9], [-1.04, 2.53, 25.47], [-3.79, 0.12, 25.47], [-2.42, 1.32, 26.43], [-4.71, 4.05, 26.33], [-0.79, 0.54, 27.4], [-4.05, 2.1, 27.41], [-8.23, 5.06, 6.51], [-6.27, 2.88, 6.51], [0.15, 1.32, 7.47], [-7.25, 3.97, 7.61], [-8.62, 2.73, 8.35], [-5.88, 5.21, 8.36], [-6.23, 2.58, 9.16], [-8.89, 0.06, 9.16], [-7.56, 1.32, 9.85], [0.46, 3.97, 10.2], [-6.38, 0.51, 11.03], [-8.74, 2.14, 11.03], [-8.43, 4.75, 11.92], [-6.07, 3.18, 11.92], [-10.13, 1.32, 12.75], [-7.25, 3.97, 13.14], [-8.58, 2.69, 13.86], [-5.91, 5.24, 13.86], [-6.22, 2.6, 14.53], [-8.89, 0.04, 14.53], [-7.56, 1.32, 15.25], [0.46, 3.97, 15.65], [-6.38, 0.54, 16.47], [-8.74, 2.1, 16.47], [-8.43, 4.75, 17.39], [-6.07, 3.18, 17.39], [-10.13, 1.32, 18.21], [-7.25, 3.97, 18.6], [-8.58, 2.69, 19.32], [-5.91, 5.24, 19.32], [-6.22, 2.6, 20.0], [-8.89, 0.04, 20.0], [-7.56, 1.32, 20.71], [0.46, 3.97, 21.11], [-6.38, 0.54, 21.93], [-8.74, 2.1, 21.93], [-8.45, 4.77, 22.79], [-6.04, 3.16, 22.79], [0.06, 1.32, 23.61], [-7.25, 3.97, 23.91], [-8.58, 2.68, 24.67], [-5.91, 5.26, 24.67], [-6.21, 2.62, 25.35], [-8.9, 0.03, 25.35], [-7.56, 1.32, 25.92], [-9.79, 3.88, 26.33], [-6.51, 0.56, 27.31], [-8.61, 2.08, 27.31], [-9.95, 2.65, 39.57], [-10.26, 0.0, 39.41], [-8.9, 0.67, 37.49], [-1.04, 1.99, 37.43], [-9.96, 2.65, 35.3], [-10.27, 0.0, 35.27], [-8.91, 0.67, 33.18], [-1.04, 1.99, 33.18], [-9.96, 2.68, 31.04], [-10.27, 0.03, 31.02], [-8.99, 0.66, 28.86], [-1.1, 2.05, 28.95], [-2.4, 1.33, 39.57], [-2.09, 3.97, 39.41], [-0.73, 4.63, 37.49], [-3.76, 0.67, 37.43], [-2.41, 1.32, 35.3], [-2.09, 3.97, 35.27], [-0.73, 4.63, 33.2], [-3.77, 0.66, 33.18], [-2.4, 1.33, 31.06], [-2.09, 3.97, 31.07], [-0.81, 4.68, 28.94], [-3.71, 0.6, 28.96], [-5.12, 0.01, 39.57], [-4.81, 2.65, 39.41], [-3.45, 3.31, 37.49], [-5.87, 4.63, 37.43], [-5.13, 0.0, 35.3], [-4.82, 2.65, 35.27], [-3.46, 3.31, 33.2], [-5.87, 4.63, 33.18], [-4.52, 5.26, 31.04], [-4.82, 2.62, 31.03], [-3.38, 3.26, 28.94], [-5.82, 4.55, 29.04], [-7.23, 3.97, 39.57], [-7.54, 1.33, 39.41], [-6.18, 1.99, 37.49], [-8.59, 3.31, 37.43], [-7.24, 3.97, 35.3], [-7.54, 1.33, 35.27], [-6.18, 1.98, 33.18], [-8.6, 3.31, 33.18], [-7.24, 3.97, 31.02], [-7.54, 1.32, 30.96], [-6.08, 1.99, 28.86], [-8.64, 3.39, 29.04]], "relaxed_positions_A": [[-3.09, 5.06, 6.51], [-1.12, 2.88, 6.51], [-4.99, 1.32, 7.47], [-2.11, 3.97, 7.61], [-3.48, 2.73, 8.35], [-0.73, 5.21, 8.36], [-1.09, 2.58, 9.16], [-3.75, 0.06, 9.16], [-2.42, 1.32, 9.85], [-4.68, 3.97, 10.2], [-1.23, 0.51, 11.03], [-3.6, 2.14, 11.03], [-3.29, 4.75, 11.92], [-0.92, 3.18, 11.92], [-4.99, 1.32, 12.75], [-2.11, 3.97, 13.14], [-3.44, 2.69, 13.86], [-0.77, 5.24, 13.86], [-1.08, 2.6, 14.53], [-3.75, 0.04, 14.53], [-2.42, 1.32, 15.25], [-4.68, 3.97, 15.65], [-1.23, 0.54, 16.47], [-3.6, 2.1, 16.47], [-3.29, 4.75, 17.39], [-0.92, 3.18, 17.39], [-4.99, 1.32, 18.21], [-2.11, 3.97, 18.6], [-3.44, 2.69, 19.32], [-0.77, 5.24, 19.32], [-1.08, 2.6, 20.0], [-3.75, 0.04, 20.0], [-2.42, 1.32, 20.71], [-4.68, 3.97, 21.11], [-1.23, 0.54, 21.93], [-3.6, 2.1, 21.93], [-3.29, 4.71, 22.91], [-0.93, 3.23, 22.91], [-4.88, 1.34, 23.69], [-2.11, 3.97, 24.18], [-3.41, 2.71, 24.94], [-0.8, 5.22, 24.93], [-1.05, 2.5, 25.47], [-3.78, 0.14, 25.47], [-2.42, 1.32, 26.5], [-4.7, 4.07, 26.41], [-0.78, 0.58, 27.45], [-4.05, 2.07, 27.46], [-8.23, 5.06, 6.51], [-6.27, 2.88, 6.51], [0.15, 1.32, 7.47], [-7.25, 3.97, 7.61], [-8.62, 2.73, 8.35], [-5.88, 5.21, 8.36], [-6.23, 2.58, 9.16], [-8.89, 0.06, 9.16], [-7.56, 1.32, 9.85], [0.46, 3.97, 10.2], [-6.38, 0.51, 11.03], [-8.74, 2.14, 11.03], [-8.43, 4.75, 11.92], [-6.07, 3.18, 11.92], [-10.13, 1.32, 12.75], [-7.25, 3.97, 13.14], [-8.58, 2.69, 13.86], [-5.91, 5.24, 13.86], [-6.22, 2.6, 14.53], [-8.89, 0.04, 14.53], [-7.56, 1.32, 15.25], [0.46, 3.97, 15.65], [-6.38, 0.54, 16.47], [-8.74, 2.1, 16.47], [-8.43, 4.75, 17.39], [-6.07, 3.18, 17.39], [-10.13, 1.32, 18.21], [-7.25, 3.97, 18.6], [-8.58, 2.69, 19.32], [-5.91, 5.24, 19.32], [-6.22, 2.6, 20.0], [-8.89, 0.04, 20.0], [-7.56, 1.32, 20.71], [0.46, 3.97, 21.11], [-6.38, 0.54, 21.93], [-8.74, 2.1, 21.93], [-8.44, 4.77, 22.79], [-6.06, 3.17, 22.8], [0.05, 1.31, 23.69], [-7.25, 3.97, 23.96], [-8.58, 2.67, 24.69], [-5.91, 5.26, 24.69], [-6.22, 2.63, 25.38], [-8.9, 0.01, 25.37], [-7.56, 1.32, 25.96], [-9.79, 3.86, 26.4], [-6.51, 0.59, 27.35], [-8.6, 2.06, 27.35], [-9.96, 2.65, 39.65], [-10.26, 0.0, 39.48], [-8.9, 0.67, 37.57], [-1.04, 1.99, 37.5], [-9.96, 2.65, 35.38], [-10.27, 0.0, 35.35], [-8.9, 0.67, 33.23], [-1.04, 1.99, 33.24], [-9.95, 2.66, 31.1], [-10.28, 0.04, 31.09], [-9.02, 0.67, 28.93], [-1.12, 2.07, 29.01], [-2.4, 1.33, 39.65], [-2.09, 3.97, 39.48], [-0.73, 4.63, 37.57], [-3.76, 0.67, 37.5], [-2.41, 1.33, 35.38], [-2.1, 3.97, 35.35], [-0.73, 4.64, 33.25], [-3.77, 0.66, 33.24], [-2.41, 1.33, 31.12], [-2.1, 3.97, 31.12], [-0.81, 4.67, 29.0], [-3.69, 0.57, 29.01], [-5.12, 0.01, 39.65], [-4.81, 2.65, 39.48], [-3.45, 3.31, 37.57], [-5.87, 4.63, 37.5], [-5.13, 0.0, 35.38], [-4.82, 2.65, 35.35], [-3.46, 3.3, 33.25], [-5.87, 4.62, 33.24], [-4.53, 5.28, 31.11], [-4.82, 2.62, 31.1], [-3.38, 3.28, 29.0], [-5.82, 4.52, 29.08], [-7.23, 3.97, 39.65], [-7.54, 1.33, 39.48], [-6.18, 1.99, 37.57], [-8.6, 3.31, 37.5], [-7.24, 3.97, 35.38], [-7.55, 1.33, 35.35], [-6.19, 1.98, 33.23], [-8.6, 3.32, 33.24], [-7.24, 3.97, 31.07], [-7.55, 1.33, 31.05], [-6.06, 1.98, 28.92], [-8.66, 3.42, 29.08]], "largest_force_eV_per_A": 0.027}, "run_times": ["structure search with the learned potential PET-MAD and D3 (144 atoms): 248 s on 16 vCPUs (AMD EPYC).", "r²SCAN+rVV10 potentials and edges of a bulk crystal in our DFT code (12 atoms): 5 s on 16 vCPUs (AMD EPYC).", "HSE06 band edges of a bulk crystal in our DFT code (12 atoms): 31 s on 16 vCPUs (AMD EPYC).", "r²SCAN+rVV10 relaxation of a slab in our DFT code, 3 runs (96 to 144 atoms): 861 to 6,215 s each on 16 vCPUs (Intel Xeon).", "r²SCAN+rVV10 single point of a slab in our DFT code, 2 runs (96 to 144 atoms): 384 to 2,880 s each on 16 vCPUs (Intel Xeon).", "r²SCAN+rVV10 relaxation of a slab in our DFT code (48 atoms): 127 s on 16 vCPUs (Intel Xeon).", "r²SCAN+rVV10 single point of a slab in our DFT code (48 atoms): 112 s on 16 vCPUs (Intel Xeon)."]}